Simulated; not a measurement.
{"series": "Interstitials diffusing along the (01-12) twin boundary of Al2O3 (corundum)", "what_changes": "the moving element or its charge", "about": "These values are gathered from the members' own records, and the series may have further members that aren't given here. A pair of members is compared in the methods that have both. The methods disagree on it if two put it in opposite orders, each by more than any stated margin, and it's otherwise too close to tell if one is within that margin. Signs are counted likewise. A percentage is null where the mean size is within the margin. Agreement between methods doesn't show that they're right.", "quantities": [{"quantity": "migration barrier in the easiest direction, in eV", "methods_and_checks": ["r²SCAN forms and saddles in the DFT code, from a learned potential's search, with the other methods as single points on those structures, scaled to their own lattices. They're at 0 K, with one defect in a small periodic cell. Each migration barrier counts from the lowest state in its own cell, so a boundary that binds the mover can have a higher one than the crystal and still carry more. A migration barrier leaves out the cost of forming the defect. A charged cell has no correction for its images. No antisites were sought. DD-PBE0 is a dielectric-dependent hybrid, whose share of exact exchange, 0.322, is one over r²SCAN's electronic permittivity of the host. This sort missed its lab check, of migration barriers in oxides. The mean error of r²SCAN was 2.69 eV for 6 measured activation energies, none in HfO₂ (75% of their size, with all of ours too low). Differences between movers in one oxide were off by 2.33 eV, or 166% of their measured size. A measured one can include the cost of forming the defect, which a migration barrier doesn't."], "members": [{"member": "the O interstitial, at charge -2", "r²SCAN": 0.48, "HSE06": 0.47, "DD-PBE0": 0.47, "PBEsol": 0.44}, {"member": "the O interstitial, at charge 0", "r²SCAN": 0.59, "HSE06": 0.92, "DD-PBE0": 1.06, "PBEsol": 0.54}, {"member": "the Al interstitial, at charge +3", "r²SCAN": 2.2, "HSE06": 2.19, "DD-PBE0": 2.27, "PBEsol": 2.13}], "agreement": {"margin": 0.05, "all methods": {"on_each_member's_sign": {"agree": 3, "disagree": 0}, "on_each_pair's_order": {"agree": 3, "disagree": 0}}, "HSE06 against r²SCAN": {"on_each_member's_sign": {"agree": 3, "disagree": 0}, "on_each_pair's_order": {"agree": 3, "disagree": 0}, "mean_difference": 0.103, "mean_absolute_difference_as_percent_of_the_mean_size": 10.7, "mean_absolute_difference_in_changes_between_members_as_percent_of_their_mean_size": 19.8}, "DD-PBE0 against r²SCAN": {"on_each_member's_sign": {"agree": 3, "disagree": 0}, "on_each_pair's_order": {"agree": 3, "disagree": 0}, "mean_difference": 0.177, "mean_absolute_difference_as_percent_of_the_mean_size": 16.8, "mean_absolute_difference_in_changes_between_members_as_percent_of_their_mean_size": 27.9}, "PBEsol against r²SCAN": {"on_each_member's_sign": {"agree": 3, "disagree": 0}, "on_each_pair's_order": {"agree": 3, "disagree": 0}, "mean_difference": -0.0533, "mean_absolute_difference_as_percent_of_the_mean_size": 4.9, "mean_absolute_difference_in_changes_between_members_as_percent_of_their_mean_size": 1.7}}}, {"quantity": "migration barrier in the easiest direction less the perfect crystal's, in eV", "methods_and_checks": ["r²SCAN forms and saddles in the DFT code, from a learned potential's search, with the other methods as single points on those structures, scaled to their own lattices. They're at 0 K, with one defect in a small periodic cell. Each migration barrier counts from the lowest state in its own cell, so a boundary that binds the mover can have a higher one than the crystal and still carry more. A migration barrier leaves out the cost of forming the defect. A charged cell has no correction for its images. No antisites were sought. DD-PBE0 is a dielectric-dependent hybrid, whose share of exact exchange, 0.322, is one over r²SCAN's electronic permittivity of the host. This sort missed its lab check, of migration barriers in oxides. The mean error of r²SCAN was 2.69 eV for 6 measured activation energies, none in HfO₂ (75% of their size, with all of ours too low). Differences between movers in one oxide were off by 2.33 eV, or 166% of their measured size. A measured one can include the cost of forming the defect, which a migration barrier doesn't."], "members": [{"member": "the O interstitial, at charge -2", "r²SCAN": -0.05, "HSE06": -0.04, "DD-PBE0": -0.04, "PBEsol": -0.07}, {"member": "the O interstitial, at charge 0", "r²SCAN": -0.62, "HSE06": -0.57, "DD-PBE0": -0.6, "PBEsol": -0.56}, {"member": "the Al interstitial, at charge +3", "r²SCAN": 0.79, "HSE06": 0.8, "DD-PBE0": 0.83, "PBEsol": 0.78}], "agreement": {"margin": 0.05, "all methods": {"on_each_member's_sign": {"agree": 2, "disagree": 0, "too_close_to_tell": 1}, "on_each_pair's_order": {"agree": 3, "disagree": 0}}, "HSE06 against r²SCAN": {"on_each_member's_sign": {"agree": 2, "disagree": 0, "too_close_to_tell": 1}, "on_each_pair's_order": {"agree": 3, "disagree": 0}, "mean_difference": 0.0233, "mean_absolute_difference_as_percent_of_the_mean_size": 4.8, "mean_absolute_difference_in_changes_between_members_as_percent_of_their_mean_size": 2.8}, "DD-PBE0 against r²SCAN": {"on_each_member's_sign": {"agree": 2, "disagree": 0, "too_close_to_tell": 1}, "on_each_pair's_order": {"agree": 3, "disagree": 0}, "mean_difference": 0.0233, "mean_absolute_difference_as_percent_of_the_mean_size": 4.8, "mean_absolute_difference_in_changes_between_members_as_percent_of_their_mean_size": 2.1}, "PBEsol against r²SCAN": {"on_each_member's_sign": {"agree": 2, "disagree": 0, "too_close_to_tell": 1}, "on_each_pair's_order": {"agree": 3, "disagree": 0}, "mean_difference": 0.01, "mean_absolute_difference_as_percent_of_the_mean_size": 6.2, "mean_absolute_difference_in_changes_between_members_as_percent_of_their_mean_size": 5.7}}}]}